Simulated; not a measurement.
{"series": "Pd in place of Ta at the dislocations of Ta", "what_changes": "the dislocation", "about": "These values are gathered from the members' own records, and the series may have further members that aren't given here. A pair of members is compared in the methods that have both. The methods disagree on it if two put it in opposite orders, each by more than any stated margin, and it's otherwise too close to tell if one is within that margin. Signs are counted likewise. A percentage is null where the mean size is within the margin. Agreement between methods doesn't show that they're right.", "quantities": [{"quantity": "the binding energy at the best place found, in eV (positive for attraction)", "methods_and_checks": ["Plane-wave PAW DFT, on periodic arrays of dislocations 1 to 4 nm apart. PBEsol relaxed the structures, or RPBE those of Fe, Co and Ni, and the other methods are single points. This kind of calculation narrowly missed its check against measurements. r²SCAN gave 9 of 13 bindings within a factor of 1.5 (median error 18%), while H in Al, N in Fe, O in Ta and Ag in Al were 36 to 70% too weak. Differences between like cases had 13 of 16 signs right, but a median error of 53%, where 50% was allowed. That covers only the hosts Al, Fe, Ni, Cu, Ag, Ta and W."], "members": [{"member": "1/2⟨111⟩ 71° mixed dislocation", "PBEsol": 0.32, "r²SCAN": 0.4, "RPBE": 0.36}, {"member": "1/2⟨111⟩ edge dislocation", "PBEsol": 0.3, "r²SCAN": 0.33, "RPBE": 0.3}, {"member": "1/2⟨111⟩ screw dislocation", "note": "Its record lists doubts.", "PBEsol": -0.07, "r²SCAN": -0.06, "RPBE": -0.04}, {"member": "⟨100⟩ edge dislocation", "PBEsol": 0.78, "r²SCAN": 0.85, "RPBE": 0.77}], "agreement": {"margin": 0.03, "all methods": {"on_each_member's_sign": {"agree": 4, "disagree": 0}, "on_each_pair's_order": {"agree": 5, "disagree": 0, "too_close_to_tell": 1}}, "r²SCAN against PBEsol": {"on_each_member's_sign": {"agree": 4, "disagree": 0}, "on_each_pair's_order": {"agree": 5, "disagree": 0, "too_close_to_tell": 1}, "mean_difference": 0.0475, "mean_absolute_difference_as_percent_of_the_mean_size": 12.9, "mean_absolute_difference_in_changes_between_members_as_percent_of_their_mean_size": 9.7}, "RPBE against PBEsol": {"on_each_member's_sign": {"agree": 4, "disagree": 0}, "on_each_pair's_order": {"agree": 5, "disagree": 0, "too_close_to_tell": 1}, "mean_difference": 0.015, "mean_absolute_difference_as_percent_of_the_mean_size": 5.4, "mean_absolute_difference_in_changes_between_members_as_percent_of_their_mean_size": 7.0}}}]}